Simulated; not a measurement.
{"material": "I4/mmm VNi₃(001) on P2₁3 ZrOS(100)", "family": "metals on semiconductors and insulators", "design": {"substrate": "ZrOS", "film": "VNi3", "fit": 1}, "method": "One abrupt interface between two stoichiometric slabs in vacuum, at 0 K, with the film strained to the substrate. Indices are on the axes of each space group's standard setting. Each crystal was relaxed beforehand in r²SCAN+rVV10 in VASP. The learned potential PET-MAD ranked its faces and endings, and with D3 chose the arrangement, and but for magnetic metals and some other magnets set the film's thinning and inner displacements and each slab's far face, which DFT holds as they are. r²SCAN+rVV10 in our DFT code (PAW, 480 eV, dipole correction) relaxed up to 6 Å on each side of the interface, and the same atoms of each slab alone, for up to three pairs of endings. The values are those of the pair with the highest work of separation less the cost of its two cuts, which is the potential's less what the bare slabs gain in DFT. Band edges are those of the unstrained bulk crystals in HSE06, plus any spin–orbit shift from r²SCAN in VASP, lined up by the atoms' potentials in each slab's middle, and followed to the interface along any field there.", "check_against_measurements": {"summary": "The barriers were compared with published measurements on 249 pairs, whatever face was measured and with a pair's two barriers related by its measured gap, and were 0.45 eV off for electrons and 0.53 for holes (root mean square), with the largest misses on wide gaps. Their differences between two substrates under one metal beat predicting none, though for electrons only narrowly without the gaps of over 5 eV, but those between two metals on one substrate didn't: they were 0.44 eV off against 0.38, though 70% of those measured at 0.2 eV or more had the right sign. The works were compared with those of 62 pairs, mostly from liquid drops on ceramics or glass and then raised by 28% (the median by which the solid metals' calculated surface energies exceed their liquids' measured surface tensions), and were 0.76 J/m² too high on average, most of all on nitrides, SiC and diamond, and their differences were worse than predicting none (1.04 against 0.54 J/m²). The dipole is unchecked. Where two metals' barriers were calculated to differ by 0.65 eV or more, the measured difference was typically a third of that, so a ranking of metals is the calculation's, and may not hold in real contacts. The 25 electron barriers that were calculated at 0.6 eV or less, with 1.5 eV or more for holes, were 0.5 eV too low on average. About a fifth of the library was added after this comparison: most of its magnets, ordered alloys and semimetals, every crystal of over 24 atoms, and those with Pr, Nd or a noble gas. Eleven electron barriers with those metals, seven of them Cr's, were then 0.77 eV off, or 0.43 without Cr on BN, which was 2.2 eV too low. Three more were stopped unfinished.", "properties": {"electron barrier": {"bar": "missed, with an error in a change of substrate of 0.63 eV, against a bar of 0.40 and 1.31 for predicting no change", "least_change_taken_as_resolved": "0.65 eV"}, "hole barrier": {"bar": "missed, with an error in a change of substrate of 0.80 eV, against a bar of 0.40 and 1.71 for predicting no change", "least_change_taken_as_resolved": "0.8 eV"}}, "failed": {"a barrier's change between two metals on one substrate": "an error of 0.44 eV, against a bar of 0.40 and 0.38 for predicting no change", "work of separation": "an error in a change of 1.04 J/m², against a bar of 0.45 and 0.54 for predicting no change"}}, "known_limit": "Against measurements of liquid metals on crystals with a gap, this method's works of separation did worse than predicting no change. They are those of ideal, clean faces, and can be many times the measured ones, above all on diamond, SiC and nitrides.", "warnings": ["Nothing tests how far the two crystals would react in time, or whether this interface could be grown. Other faces, endings or oxygen contents can give very different values."], "substrate": {"formula": "ZrOS", "space_group": "P2_13", "lattice_lengths_A": [5.708, 5.708, 5.708], "face": "(100)", "cells_in_the_ending": 1, "outer_planes_before_relaxing": "OS, Zr at 0.5 Å, Zr at 1.4 Å, OS at 1.9 Å", "on_the_relaxed_bare_face": "each element's outermost atom lies at a depth of 0.0 Å for S, 0.1 Å for O and 0.7 Å for Zr", "hse06_gap_eV": 3.48, "r2scan_rvv10_gap_without_spin_orbit_coupling_eV": 2.82, "spin_orbit_coupling_included": true, "bare_ionisation_energy_eV": 6.9, "bare_electron_affinity_eV": 3.42}, "film": {"formula": "VNi3", "space_group": "I4/mmm", "lattice_lengths_A": [3.484, 3.484, 7.109], "face": "(001)", "cells_in_the_ending": 1, "outer_planes_before_relaxing": "VNi, Ni₂ at 1.8 Å", "on_the_relaxed_bare_face": "each element's outermost atom lies at a depth of 0.0 Å for V and 0.0 Å for Ni", "note": "The lattice lengths are the unstrained crystal's, and the bare levels the strained film's.", "bare_work_function_eV": 4.82}, "fit": "5 cells of VNi₃(001) on 2 of ZrOS(100), with [2-10] along [011], in 65.2 Å² and 164 atoms; the film is strained by +3.6% and +3.6% in the plane and −3.9% along its normal", "values": {"electron_barrier_eV": 0.85, "hole_barrier_eV": 2.63, "work_of_separation_J_per_m2": 2.88, "shortest_distance_across_A": 1.89, "interface_dipole_eV": 0.55}, "standard_errors": {}, "definitions": {"electron_barrier_eV": "The substrate's conduction edge less the Fermi level.", "hole_barrier_eV": "The Fermi level less the substrate's valence edge.", "work_of_separation_J_per_m2": "The energy to part the interface into two relaxed slabs, with the film still strained.", "shortest_distance_across_A": "The shortest distance between an atom of the substrate and one of the film.", "interface_dipole_eV": "How far joining raises the film's levels against the substrate's, from where a common vacuum level puts them."}, "search": ["the learned potential PET-MAD, with D3's dispersion, relaxed 96 placings of 6 pairs of endings, and has a work of separation of 3.04 J/m² for this one", "ZrOS ends, before relaxing and in one cell of its face, in OS, Zr at 0.5 Å, Zr at 1.4 Å, OS at 1.9 Å", "VNi₃ ends, before relaxing and in one cell of its face, in VNi, Ni₂ at 1.8 Å"], "other_endings": ["in the same DFT with ZrOS ending in S, O at 1.0 Å, Zr at 1.5 Å, Zr at 2.3 Å, which ranks 0.30 J/m² behind: electron barrier 0.74 eV, hole barrier 2.75 eV, dipole −0.16 eV and work of separation 2.58 J/m², with a bare ionisation energy of 7.72 eV for ZrOS and V–O nearest across (its joined cell's furthest atom, of Ni, moved 0.80 Å)", "in the same DFT with ZrOS ending in Zr, OS at 0.5 Å, OS at 1.5 Å, Zr at 2.0 Å, which ranks 0.54 J/m² behind: electron barrier 0.95 eV, hole barrier 2.53 eV, dipole +1.90 eV and work of separation 2.45 J/m², with a bare ionisation energy of 5.45 eV for ZrOS and V–O nearest across (its joined cell's furthest atom, of O, moved 0.96 Å)"], "bonding": "shortest distance across 1.89 Å (V–O, the film's atom first); contacts within 1.17 times their covalent radii and 0.7 Å of both atoms' shortest: V–O 3.1 per nm² at 1.89–1.94 Å, Ni–O 1.5 per nm² at 2.02 Å, Ni–S 6.1 per nm² at 2.20–2.31 Å, V–S 6.1 per nm² at 2.29–2.70 Å, Ni–Zr 3.1 per nm² at 2.56–2.61 Å, V–Zr 1.5 per nm² at 2.94 Å", "structure": {"cell_A": [[5.708, 5.708, 0.0], [-5.708, 5.708, 0.0], [0.0, 0.0, 46.08]], "symbols": "S O Zr Zr O S S O Zr Zr O S S O Zr Zr O S S O Zr Zr O S S O Zr Zr O S S O Zr Zr O S S O Zr Zr O S S O Zr Zr O S S O Zr Zr O S S O Zr Zr O S S O Zr Zr O S S O Zr Zr O S S O Zr Zr O S S O Zr Zr O S Ni Ni V Ni Ni Ni V Ni Ni Ni V Ni Ni Ni V Ni Ni Ni V Ni Ni Ni V Ni Ni Ni V Ni Ni Ni V Ni Ni Ni V Ni Ni Ni V Ni Ni Ni V Ni Ni Ni V Ni Ni Ni V Ni Ni Ni V Ni Ni Ni V Ni Ni Ni V Ni Ni Ni V Ni Ni Ni V Ni Ni Ni V Ni Ni Ni V Ni", "substrate_atoms": 84, "positions_from_the_learned_potential_A": [[-3.13, 8.06, 6.82], [-0.3, 9.0, 6.98], [1.19, 4.28, 7.66], [-1.05, 7.6, 8.21], [-5.16, 6.18, 8.48], [3.43, 5.22, 8.73], [0.51, 3.27, 9.82], [-2.27, 8.01, 9.83], [-3.88, 6.7, 10.12], [3.85, 3.9, 11.09], [2.3, 5.19, 11.5], [-0.45, 6.17, 11.57], [2.38, 2.38, 12.54], [-0.54, 9.1, 12.61], [1.02, 4.69, 13.09], [-1.02, 7.54, 13.9], [0.54, 0.54, 14.38], [3.33, 5.24, 14.45], [0.47, 3.33, 15.39], [-2.31, 8.02, 15.46], [-3.88, 6.73, 15.94], [3.88, 3.88, 16.75], [2.31, 5.17, 17.24], [-0.47, 6.18, 17.3], [2.38, 2.38, 18.25], [-0.54, 9.1, 18.32], [1.02, 4.69, 18.8], [-1.02, 7.54, 19.61], [0.54, 0.54, 20.09], [3.33, 5.24, 20.16], [0.46, 3.34, 21.17], [-2.31, 8.04, 21.18], [-3.88, 6.77, 21.62], [-1.77, 9.59, 22.44], [2.39, 5.19, 22.95], [-0.46, 6.12, 22.91], [-3.22, 8.01, 24.0], [-0.55, 9.26, 24.13], [1.03, 4.44, 24.28], [-0.73, 7.45, 25.13], [0.42, 0.86, 25.88], [3.22, 5.0, 26.03], [2.58, 8.06, 6.82], [-0.3, 3.29, 6.98], [1.19, 9.99, 7.66], [-1.05, 1.9, 8.21], [0.55, 6.18, 8.48], [-2.28, 5.22, 8.73], [0.51, 8.98, 9.82], [-2.27, 2.31, 9.83], [1.83, 6.7, 10.12], [-1.86, 3.9, 11.09], [-3.41, 5.19, 11.5], [-0.45, 0.46, 11.57], [2.38, 8.09, 12.54], [-0.54, 3.39, 12.61], [-4.69, 4.69, 13.09], [-1.02, 1.83, 13.9], [0.54, 6.25, 14.38], [-2.38, 5.24, 14.45], [0.47, 9.03, 15.39], [-2.31, 2.31, 15.46], [1.83, 6.73, 15.94], [-1.83, 3.88, 16.75], [-3.39, 5.17, 17.24], [5.24, 6.18, 17.3], [2.38, 8.09, 18.25], [-0.54, 3.39, 18.32], [-4.69, 4.69, 18.8], [-1.02, 1.83, 19.61], [0.54, 6.25, 20.09], [-2.38, 5.24, 20.16], [0.49, 9.04, 21.14], [3.37, 8.0, 21.24], [1.81, 6.71, 21.62], [-1.93, 3.91, 22.41], [-3.43, 5.21, 22.96], [-0.51, 0.53, 22.97], [2.13, 8.15, 24.15], [-0.7, 3.39, 24.02], [-4.74, 4.9, 24.54], [-1.31, 1.78, 25.14], [0.54, 5.85, 25.6], [-2.45, 5.19, 26.0], [-3.86, 7.2, 39.26], [5.27, 6.06, 39.26], [-4.43, 5.49, 37.69], [0.13, 2.06, 37.69], [5.27, 6.05, 35.96], [-3.86, 7.2, 35.96], [0.13, 2.06, 34.27], [-4.44, 5.48, 34.27], [-3.86, 7.2, 32.56], [5.27, 6.06, 32.56], [-4.42, 5.49, 30.89], [0.13, 2.07, 30.84], [5.3, 6.04, 29.12], [-3.88, 7.2, 29.15], [0.25, 1.96, 27.46], [-4.43, 5.29, 27.22], [-0.44, 6.05, 39.26], [-2.72, 4.91, 39.26], [-1.01, 4.34, 37.69], [-2.15, 6.63, 37.69], [-2.72, 4.91, 35.96], [-0.44, 6.05, 35.96], [-2.15, 6.63, 34.27], [-1.01, 4.34, 34.27], [-0.44, 6.06, 32.56], [-2.72, 4.91, 32.56], [-1.01, 4.32, 30.85], [-2.15, 6.62, 30.84], [-2.71, 4.84, 29.16], [-0.43, 5.99, 29.14], [-2.13, 6.69, 27.69], [-1.07, 4.0, 27.26], [0.7, 9.48, 39.26], [-1.58, 8.34, 39.26], [0.13, 7.77, 37.69], [-1.01, 10.05, 37.69], [-1.58, 8.34, 35.96], [0.7, 9.48, 35.96], [-1.01, 10.05, 34.27], [0.13, 7.77, 34.27], [0.7, 9.48, 32.56], [-1.58, 8.34, 32.56], [0.12, 7.77, 30.87], [-0.99, 10.08, 30.87], [-1.63, 8.43, 29.23], [0.77, 9.51, 29.21], [-0.96, 9.97, 27.57], [0.06, 7.85, 27.59], [-1.58, 2.63, 39.26], [1.85, 7.2, 39.26], [3.56, 6.63, 37.69], [2.41, 8.91, 37.69], [1.84, 7.2, 35.96], [-1.58, 2.63, 35.96], [2.41, 8.91, 34.27], [3.56, 6.63, 34.27], [-1.58, 2.63, 32.56], [1.84, 7.2, 32.56], [3.57, 6.62, 30.86], [2.44, 8.89, 30.89], [1.82, 7.2, 29.18], [-1.59, 2.59, 29.14], [2.33, 8.82, 27.42], [3.48, 6.65, 27.48], [2.99, 4.91, 39.26], [0.7, 3.77, 39.26], [2.42, 3.2, 37.69], [1.27, 5.48, 37.69], [0.7, 3.77, 35.96], [2.99, 4.91, 35.96], [1.27, 5.48, 34.27], [2.41, 3.2, 34.27], [2.99, 4.91, 32.56], [0.7, 3.77, 32.56], [2.37, 3.23, 30.88], [1.26, 5.48, 30.87], [0.69, 3.81, 29.06], [2.96, 4.93, 29.19], [1.18, 5.64, 27.36], [2.4, 3.29, 27.35]], "relaxed_positions_A": [[-3.13, 8.06, 6.82], [-0.3, 9.0, 6.98], [1.19, 4.28, 7.66], [-1.05, 7.6, 8.21], [-5.16, 6.18, 8.48], [3.43, 5.22, 8.73], [0.51, 3.27, 9.82], [-2.27, 8.01, 9.83], [-3.88, 6.7, 10.12], [3.85, 3.9, 11.09], [2.3, 5.19, 11.5], [-0.45, 6.17, 11.57], [2.38, 2.38, 12.54], [-0.54, 9.1, 12.61], [1.02, 4.69, 13.09], [-1.02, 7.54, 13.9], [0.54, 0.54, 14.38], [3.33, 5.24, 14.45], [0.47, 3.33, 15.39], [-2.31, 8.02, 15.46], [-3.88, 6.73, 15.94], [3.88, 3.88, 16.75], [2.31, 5.17, 17.24], [-0.47, 6.18, 17.3], [2.38, 2.38, 18.25], [-0.54, 9.1, 18.32], [1.02, 4.69, 18.8], [-1.02, 7.54, 19.61], [0.54, 0.54, 20.09], [3.33, 5.24, 20.16], [0.46, 3.33, 21.11], [-2.31, 8.04, 21.16], [-3.87, 6.76, 21.64], [-1.78, 9.58, 22.49], [2.36, 5.15, 22.95], [-0.47, 6.12, 22.91], [-3.23, 8.01, 24.0], [-0.54, 9.23, 24.14], [1.01, 4.44, 24.36], [-0.8, 7.44, 25.21], [0.48, 0.79, 25.86], [3.24, 5.02, 26.07], [2.58, 8.06, 6.82], [-0.3, 3.29, 6.98], [1.19, 9.99, 7.66], [-1.05, 1.9, 8.21], [0.55, 6.18, 8.48], [-2.28, 5.22, 8.73], [0.51, 8.98, 9.82], [-2.27, 2.31, 9.83], [1.83, 6.7, 10.12], [-1.86, 3.9, 11.09], [-3.41, 5.19, 11.5], [-0.45, 0.46, 11.57], [2.38, 8.09, 12.54], [-0.54, 3.39, 12.61], [-4.69, 4.69, 13.09], [-1.02, 1.83, 13.9], [0.54, 6.25, 14.38], [-2.38, 5.24, 14.45], [0.47, 9.03, 15.39], [-2.31, 2.31, 15.46], [1.83, 6.73, 15.94], [-1.83, 3.88, 16.75], [-3.39, 5.17, 17.24], [5.24, 6.18, 17.3], [2.38, 8.09, 18.25], [-0.54, 3.39, 18.32], [-4.69, 4.69, 18.8], [-1.02, 1.83, 19.61], [0.54, 6.25, 20.09], [-2.38, 5.24, 20.16], [0.48, 9.03, 21.11], [3.38, 8.01, 21.2], [1.82, 6.7, 21.65], [-1.92, 3.89, 22.45], [-3.43, 5.21, 22.94], [-0.5, 0.5, 22.97], [2.18, 8.15, 24.05], [-0.66, 3.35, 23.98], [-4.73, 4.86, 24.55], [-1.3, 1.76, 25.18], [0.58, 5.93, 25.59], [-2.42, 5.2, 26.02], [-3.84, 7.22, 39.28], [5.3, 6.07, 39.28], [-4.41, 5.5, 37.72], [0.16, 2.08, 37.71], [5.3, 6.07, 35.98], [-3.84, 7.21, 35.98], [0.16, 2.08, 34.29], [-4.41, 5.5, 34.29], [-3.84, 7.22, 32.58], [5.29, 6.07, 32.58], [-4.38, 5.51, 30.91], [0.15, 2.09, 30.88], [5.34, 6.07, 29.16], [-3.86, 7.24, 29.18], [0.31, 1.95, 27.42], [-4.37, 5.31, 27.25], [-0.41, 6.07, 39.28], [-2.69, 4.93, 39.28], [-0.98, 4.36, 37.72], [-2.13, 6.64, 37.71], [-2.7, 4.93, 35.98], [-0.41, 6.07, 35.98], [-2.13, 6.65, 34.29], [-0.98, 4.36, 34.29], [-0.41, 6.07, 32.58], [-2.7, 4.93, 32.58], [-0.98, 4.34, 30.88], [-2.12, 6.64, 30.85], [-2.68, 4.85, 29.16], [-0.39, 6.02, 29.16], [-2.12, 6.7, 27.73], [-1.01, 3.97, 27.21], [0.73, 9.5, 39.28], [-1.55, 8.36, 39.28], [0.16, 7.79, 37.72], [-0.98, 10.07, 37.71], [-1.55, 8.36, 35.98], [0.73, 9.5, 35.98], [-0.98, 10.07, 34.29], [0.16, 7.79, 34.29], [0.73, 9.5, 32.58], [-1.55, 8.36, 32.58], [0.15, 7.79, 30.91], [-0.98, 10.1, 30.89], [-1.6, 8.46, 29.22], [0.78, 9.52, 29.23], [-0.89, 10.05, 27.6], [0.07, 7.87, 27.57], [-1.55, 2.65, 39.28], [1.87, 7.22, 39.28], [3.58, 6.65, 37.72], [2.44, 8.93, 37.71], [1.87, 7.21, 35.98], [-1.55, 2.65, 35.98], [2.44, 8.93, 34.29], [3.58, 6.65, 34.29], [-1.55, 2.65, 32.58], [1.87, 7.22, 32.58], [3.59, 6.64, 30.87], [2.46, 8.91, 30.9], [1.84, 7.21, 29.21], [-1.55, 2.61, 29.16], [2.35, 8.82, 27.46], [3.52, 6.67, 27.5], [3.01, 4.93, 39.28], [0.73, 3.79, 39.28], [2.44, 3.22, 37.72], [1.3, 5.5, 37.71], [0.73, 3.79, 35.98], [3.01, 4.93, 35.98], [1.3, 5.5, 34.29], [2.44, 3.22, 34.29], [3.01, 4.93, 32.58], [0.73, 3.79, 32.58], [2.4, 3.24, 30.9], [1.28, 5.49, 30.88], [0.71, 3.81, 29.07], [2.97, 4.95, 29.19], [1.18, 5.67, 27.37], [2.47, 3.26, 27.34]], "largest_force_eV_per_A": 0.065}, "run_times": ["structure search with the learned potential PET-MAD and D3 (164 atoms): 632 s on 16 vCPUs (AMD EPYC).", "r²SCAN+rVV10 potentials and edges of a bulk crystal in our DFT code (12 atoms): 5 s on 16 vCPUs (AMD EPYC).", "HSE06 band edges of a bulk crystal in our DFT code (12 atoms): 12 s on 16 vCPUs (AMD EPYC).", "r²SCAN+rVV10 relaxation of a slab in our DFT code, 7 runs (80 to 164 atoms): 39 to 931 s each on 16 vCPUs (AMD EPYC, Intel Xeon).", "r²SCAN+rVV10 single point of a slab in our DFT code, 7 runs (80 to 164 atoms): 62 to 565 s each on 16 vCPUs (AMD EPYC, Intel Xeon)."]}